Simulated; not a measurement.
{"material": "P4₂/nmc HfO₂(001) on Fd-3m Ge(100)", "family": "junctions of semiconductors and insulators", "design": {"substrate": "Ge", "film": "HfO2 P4_2/nmc", "fit": 1}, "method": "One abrupt interface between two stoichiometric slabs in vacuum, at 0 K, with the film strained to the substrate. Indices are on the axes of each space group's standard setting. Each crystal was relaxed beforehand in r²SCAN+rVV10 in VASP. The learned potential PET-MAD ranked its faces and endings, and with D3 chose the arrangement, and but for magnetic metals and some other magnets set the film's thinning and inner displacements and each slab's far face, which DFT holds as they are. r²SCAN+rVV10 in our DFT code (PAW, 480 eV, dipole correction) relaxed up to 6 Å on each side of the interface, and the same atoms of each slab alone, for up to three pairs of endings. The values are those of the pair with the highest work of separation less the cost of its two cuts, which is the potential's less what the bare slabs gain in DFT. Band edges are those of the unstrained bulk crystals in HSE06, plus any spin–orbit shift from r²SCAN in VASP, lined up by the atoms' potentials in each slab's middle, and followed to the interface along any field there.", "check_against_measurements": {"summary": "The valence offsets were compared with published measurements on 103 pairs, whatever face was measured, and the conduction offsets on 40, many of them derived from measured gaps. They were 0.91 and 0.93 eV off (root mean square). Half of the valence offsets were within 0.38 eV, but 19 missed by over 1 eV, and the worst by 3.9 eV. Sorted afterwards, those with a face that is said to be made neutral by a partly filled plane, or with a warning of a field, did no better than predicting no change, and those with a gap of over 6 eV were about 1.2 eV off. The work and the dipole are unchecked. About a fifth of the library was added after this comparison: most of its magnets, ordered alloys and semimetals, every crystal of over 24 atoms, and those with Pr, Nd or a noble gas.", "properties": {"valence offset": {"bar": "missed, with a mean error in a change of 0.92 eV, against a bar of 0.35 and 1.76 for predicting no change", "least_change_taken_as_resolved": "0.95 eV"}, "conduction offset": {"bar": "missed, with a mean error in a change of 0.70 eV, against a bar of 0.35 and 1.42 for predicting no change", "least_change_taken_as_resolved": "0.95 eV"}}}, "known_limit": "Our DFT code often warns that a k-mesh, which is shifted off Γ, lacks the crystal's symmetry. For 107 bulk crystals with that warning, the HSE06 gaps were within 0.1 eV of VASP's. Its effect on the slabs is untested.", "warnings": ["Nothing tests how far the two crystals would react in time, or whether this interface could be grown. Other faces, endings or oxygen contents can give very different values."], "substrate": {"formula": "Ge", "space_group": "Fd-3m", "lattice_lengths_A": [5.658, 5.658, 5.658], "face": "(100)", "cells_in_the_ending": 1, "outer_planes_before_relaxing": "Ge, Ge at 1.4 Å, Ge at 2.8 Å", "hse06_gap_eV": 0.67, "r2scan_rvv10_gap_without_spin_orbit_coupling_eV": 0.44, "spin_orbit_coupling_included": true, "bare_ionisation_energy_eV": 4.55, "bare_electron_affinity_eV": 3.88}, "film": {"formula": "HfO2", "space_group": "P4_2/nmc", "lattice_lengths_A": [3.564, 3.564, 5.152], "face": "(001)", "cells_in_the_ending": 1, "outer_planes_before_relaxing": "O, Hf at 1.0 Å, O at 2.1 Å, O at 2.6 Å", "on_the_relaxed_bare_face": "each element's outermost atom lies at a depth of 0.0 Å for O and 0.9 Å for Hf", "note": "The lattice lengths are the unstrained crystal's, and the bare levels the strained film's.", "hse06_gap_eV": 6.3, "r2scan_rvv10_gap_without_spin_orbit_coupling_eV": 5.16, "spin_orbit_coupling_included": true, "bare_ionisation_energy_eV": 9.06, "bare_electron_affinity_eV": 2.76}, "fit": "5 cells of HfO₂(001) on 4 of Ge(100), with [120] along [011], in 64.0 Å² and 177 atoms; the film is strained by +0.4% and +0.4% in the plane and +0.0% along its normal", "values": {"valence_offset_eV": -4.65, "conduction_offset_eV": 0.98, "work_of_separation_J_per_m2": 0.82, "shortest_distance_across_A": 1.94, "interface_dipole_eV": -0.14, "alignment": "straddling (type I), with the lower conduction edge in Ge and the higher valence edge in Ge"}, "standard_errors": {}, "definitions": {"valence_offset_eV": "The film's valence edge less the substrate's.", "conduction_offset_eV": "The film's conduction edge less the substrate's.", "work_of_separation_J_per_m2": "The energy to part the interface into two relaxed slabs, with the film still strained.", "shortest_distance_across_A": "The shortest distance between an atom of the substrate and one of the film.", "interface_dipole_eV": "How far joining raises the film's levels against the substrate's, from where a common vacuum level puts them."}, "search": ["the learned potential PET-MAD, with D3's dispersion, relaxed 32 placings, and has a work of separation of 0.86 J/m² for this one", "Ge ends, before relaxing and in one cell of its face, in Ge, Ge at 1.4 Å, Ge at 2.8 Å", "HfO₂ ends, before relaxing and in one cell of its face, in O, Hf at 1.0 Å, O at 2.1 Å, O at 2.6 Å", "the far face of Ge, away from the interface, is capped with hydrogen, which the count of atoms includes"], "other_endings": [], "bonding": "shortest distance across 1.94 Å (O–Ge, the film's atom first); contacts within 1.17 times their covalent radii and 0.7 Å of both atoms' shortest: O–Ge 3.1 per nm² at 1.94–1.98 Å, Hf–Ge 4.7 per nm² at 2.71–3.18 Å", "structure": {"cell_A": [[8.002, 0.0, 0.0], [0.0, 8.002, 0.0], [0.0, 0.0, 56.0]], "symbols": "Ge Ge Ge Ge Ge Ge Ge Ge Ge Ge Ge Ge Ge Ge Ge Ge H H Ge Ge Ge Ge Ge Ge Ge Ge Ge Ge Ge Ge Ge Ge Ge Ge H H Ge Ge Ge Ge Ge Ge Ge Ge Ge Ge Ge Ge Ge Ge Ge Ge H H Ge Ge Ge Ge Ge Ge Ge Ge Ge Ge Ge Ge Ge Ge Ge Ge H H O Hf O O Hf O O Hf O O Hf O O Hf O O Hf O O Hf O O Hf O O Hf O O Hf O O Hf O O Hf O O Hf O O Hf O O Hf O O Hf O O Hf O O Hf O O Hf O O Hf O O Hf O O Hf O O Hf O O Hf O O Hf O O Hf O O Hf O O Hf O O Hf O O Hf O O Hf O O Hf O O Hf O O Hf O O Hf O", "substrate_atoms": 72, "positions_from_the_learned_potential_A": [[0.01, 2.01, 8.27], [0.0, 0.01, 9.65], [2.0, 0.0, 11.06], [2.0, 2.0, 12.48], [-0.0, 2.0, 13.89], [-0.0, 4.0, 15.31], [2.0, 4.0, 16.72], [2.0, 2.0, 18.14], [0.0, 2.0, 19.55], [0.0, 0.0, 20.97], [2.0, -0.0, 22.38], [2.0, 2.0, 23.79], [7.98, 2.0, 25.29], [0.0, 7.98, 26.74], [2.1, 7.89, 28.03], [2.65, 1.89, 29.35], [1.19, 2.02, 7.32], [6.81, 2.01, 7.33], [0.01, 6.01, 8.27], [0.0, 4.01, 9.65], [2.0, 4.01, 11.06], [2.0, 6.01, 12.48], [-0.0, 6.0, 13.89], [-0.0, 8.0, 15.31], [2.0, 8.0, 16.72], [2.0, 6.0, 18.14], [0.0, 6.0, 19.55], [-0.0, 4.0, 20.97], [2.0, 4.0, 22.38], [2.0, 6.0, 23.79], [7.99, 5.97, 25.28], [0.02, 3.99, 26.79], [2.12, 3.95, 28.1], [2.4, 5.94, 29.51], [1.19, 6.02, 7.32], [6.81, 6.01, 7.33], [4.01, 2.01, 8.27], [4.0, 0.01, 9.65], [6.0, 0.0, 11.06], [6.0, 2.0, 12.48], [4.0, 2.0, 13.89], [4.0, 4.0, 15.31], [6.0, 4.0, 16.72], [6.0, 2.0, 18.14], [4.0, 2.0, 19.55], [4.0, -0.0, 20.97], [6.0, -0.0, 22.38], [6.0, 2.0, 23.79], [4.01, 2.03, 25.16], [3.98, 0.0, 26.48], [5.88, 0.06, 28.01], [5.19, 2.07, 29.26], [5.2, 2.02, 7.32], [2.81, 2.01, 7.33], [4.01, 6.01, 8.27], [4.0, 4.01, 9.65], [6.0, 4.01, 11.06], [6.0, 6.01, 12.48], [4.0, 6.0, 13.89], [4.0, 8.0, 15.31], [6.0, 8.0, 16.72], [6.0, 6.0, 18.14], [4.0, 6.0, 19.55], [4.0, 4.0, 20.97], [6.0, 4.0, 22.38], [6.0, 6.0, 23.79], [4.01, 5.99, 25.14], [4.02, 4.02, 26.57], [5.92, 4.14, 28.14], [4.9, 6.18, 29.31], [5.2, 6.02, 7.32], [2.81, 6.01, 7.33], [0.59, 2.92, 48.68], [6.99, 3.72, 47.74], [7.79, 5.33, 46.81], [0.59, 2.93, 46.07], [1.4, 4.52, 45.1], [7.81, 5.34, 44.11], [0.61, 2.94, 43.51], [7.01, 3.73, 42.5], [7.81, 5.34, 41.47], [0.61, 2.94, 40.96], [1.41, 4.53, 39.92], [7.81, 5.34, 38.89], [0.61, 2.94, 38.38], [7.01, 3.73, 37.35], [7.85, 5.32, 36.28], [0.65, 2.9, 35.73], [1.41, 4.54, 34.79], [7.71, 5.07, 33.72], [0.5, 2.7, 32.99], [6.92, 3.56, 32.16], [7.63, 5.01, 31.06], [5.39, 4.52, 48.68], [3.79, 5.32, 47.74], [4.59, 6.93, 46.81], [5.39, 4.53, 46.07], [6.2, 6.12, 45.1], [4.61, 6.94, 44.11], [5.41, 4.54, 43.51], [3.81, 5.33, 42.5], [4.61, 6.94, 41.47], [5.41, 4.54, 40.96], [6.21, 6.14, 39.92], [4.61, 6.94, 38.89], [5.41, 4.54, 38.38], [3.81, 5.33, 37.35], [4.67, 6.91, 36.3], [5.46, 4.51, 35.74], [6.24, 6.14, 34.78], [4.58, 6.81, 33.72], [5.31, 4.29, 33.05], [3.64, 5.08, 32.19], [5.03, 6.6, 31.16], [6.99, 7.72, 48.68], [5.39, 0.52, 47.74], [6.19, 2.12, 46.81], [6.99, 7.73, 46.07], [7.8, 1.32, 45.1], [6.21, 2.14, 44.11], [7.01, 7.74, 43.51], [5.41, 0.53, 42.5], [6.21, 2.14, 41.47], [7.01, 7.74, 40.96], [7.81, 1.33, 39.92], [6.21, 2.14, 38.89], [7.01, 7.74, 38.38], [5.41, 0.53, 37.35], [6.24, 2.12, 36.29], [7.05, 7.71, 35.75], [7.85, 1.31, 34.75], [6.11, 1.88, 33.7], [7.0, 7.46, 33.13], [5.41, 0.32, 32.26], [5.98, 1.97, 31.04], [3.79, 1.32, 48.68], [2.19, 2.12, 47.74], [2.99, 3.73, 46.81], [3.79, 1.32, 46.07], [4.6, 2.92, 45.1], [3.01, 3.74, 44.11], [3.81, 1.34, 43.51], [2.21, 2.13, 42.5], [3.01, 3.74, 41.47], [3.81, 1.34, 40.96], [4.61, 2.93, 39.92], [3.01, 3.74, 38.89], [3.81, 1.34, 38.38], [2.21, 2.13, 37.35], [3.07, 3.7, 36.33], [3.85, 1.3, 35.69], [4.63, 2.95, 34.78], [3.0, 3.72, 33.83], [3.68, 1.05, 32.9], [2.01, 1.75, 32.02], [2.9, 3.52, 31.33], [2.19, 6.12, 48.68], [0.59, 6.92, 47.74], [1.39, 0.52, 46.81], [2.19, 6.13, 46.07], [3.0, 7.72, 45.1], [1.41, 0.54, 44.11], [2.21, 6.14, 43.51], [0.61, 6.93, 42.5], [1.41, 0.53, 41.47], [2.21, 6.14, 40.96], [3.01, 7.74, 39.92], [1.41, 0.54, 38.89], [2.21, 6.14, 38.38], [0.61, 6.93, 37.35], [1.44, 0.51, 36.31], [2.26, 6.11, 35.76], [3.01, 7.72, 34.74], [1.41, 0.47, 33.77], [2.09, 6.0, 33.11], [0.48, 6.55, 32.03], [0.89, 0.28, 31.19]], "relaxed_positions_A": [[0.01, 2.01, 8.27], [0.0, 0.01, 9.65], [2.0, 0.0, 11.06], [2.0, 2.0, 12.48], [0.0, 2.0, 13.89], [0.0, 4.0, 15.31], [2.0, 4.0, 16.72], [2.0, 2.0, 18.14], [0.0, 2.0, 19.55], [0.0, 0.0, 20.97], [2.0, 0.0, 22.38], [2.0, 2.0, 23.79], [7.98, 2.0, 25.28], [0.02, 7.97, 26.71], [2.09, 7.91, 28.02], [2.65, 1.85, 29.37], [1.19, 2.02, 7.32], [6.81, 2.01, 7.33], [0.01, 6.01, 8.27], [0.0, 4.01, 9.65], [2.0, 4.01, 11.06], [2.0, 6.01, 12.48], [0.0, 6.0, 13.89], [0.0, 8.0, 15.31], [2.0, 8.0, 16.72], [2.0, 6.0, 18.14], [0.0, 6.0, 19.55], [0.0, 4.0, 20.97], [2.0, 4.0, 22.38], [2.0, 6.0, 23.79], [7.99, 5.97, 25.27], [0.02, 4.0, 26.78], [2.09, 3.95, 28.15], [2.4, 5.97, 29.53], [1.19, 6.02, 7.32], [6.81, 6.01, 7.33], [4.01, 2.01, 8.27], [4.0, 0.01, 9.65], [6.0, 0.0, 11.06], [6.0, 2.0, 12.48], [4.0, 2.0, 13.89], [4.0, 4.0, 15.31], [6.0, 4.0, 16.72], [6.0, 2.0, 18.14], [4.0, 2.0, 19.55], [4.0, 0.0, 20.97], [6.0, 0.0, 22.38], [6.0, 2.0, 23.79], [4.01, 2.03, 25.18], [3.99, -0.01, 26.49], [5.92, 0.04, 28.04], [5.17, 2.05, 29.23], [5.2, 2.02, 7.32], [2.81, 2.01, 7.33], [4.01, 6.01, 8.27], [4.0, 4.01, 9.65], [6.0, 4.01, 11.06], [6.0, 6.01, 12.48], [4.0, 6.0, 13.89], [4.0, 8.0, 15.31], [6.0, 8.0, 16.72], [6.0, 6.0, 18.14], [4.0, 6.0, 19.55], [4.0, 4.0, 20.97], [6.0, 4.0, 22.38], [6.0, 6.0, 23.79], [4.01, 5.98, 25.15], [3.98, 4.03, 26.59], [5.92, 4.13, 28.17], [4.9, 6.17, 29.3], [5.2, 6.02, 7.32], [2.81, 6.01, 7.33], [0.59, 2.92, 48.65], [6.99, 3.72, 47.71], [7.79, 5.33, 46.79], [0.59, 2.93, 46.05], [1.4, 4.52, 45.08], [7.81, 5.34, 44.09], [0.61, 2.94, 43.48], [7.01, 3.74, 42.47], [7.81, 5.34, 41.44], [0.61, 2.94, 40.93], [1.41, 4.54, 39.9], [7.81, 5.34, 38.87], [0.61, 2.94, 38.35], [7.01, 3.74, 37.32], [7.82, 5.33, 36.29], [0.61, 2.92, 35.72], [1.39, 4.56, 34.76], [7.72, 5.13, 33.71], [0.49, 2.76, 32.98], [6.9, 3.6, 32.12], [7.59, 5.08, 31.06], [5.39, 4.52, 48.65], [3.79, 5.32, 47.71], [4.59, 6.93, 46.79], [5.39, 4.53, 46.05], [6.2, 6.12, 45.08], [4.61, 6.94, 44.09], [5.41, 4.54, 43.48], [3.81, 5.34, 42.47], [4.61, 6.94, 41.44], [5.41, 4.54, 40.93], [6.21, 6.14, 39.9], [4.61, 6.94, 38.87], [5.41, 4.54, 38.35], [3.81, 5.34, 37.32], [4.64, 6.93, 36.3], [5.43, 4.53, 35.73], [6.22, 6.15, 34.72], [4.57, 6.85, 33.73], [5.32, 4.36, 33.06], [3.64, 5.17, 32.17], [5.01, 6.66, 31.17], [6.99, 7.72, 48.65], [5.39, 0.52, 47.71], [6.19, 2.13, 46.79], [6.99, 7.73, 46.05], [7.8, 1.32, 45.08], [6.21, 2.14, 44.09], [7.01, 7.74, 43.48], [5.41, 0.53, 42.47], [6.21, 2.14, 41.44], [7.01, 7.74, 40.93], [7.81, 1.34, 39.9], [6.21, 2.14, 38.87], [7.01, 7.74, 38.35], [5.41, 0.53, 37.32], [6.21, 2.14, 36.3], [7.02, 7.73, 35.74], [7.82, 1.32, 34.71], [6.1, 1.92, 33.7], [6.99, 7.52, 33.12], [5.4, 0.38, 32.22], [5.97, 2.01, 31.04], [3.79, 1.32, 48.65], [2.19, 2.12, 47.71], [2.99, 3.73, 46.79], [3.79, 1.33, 46.05], [4.6, 2.92, 45.08], [3.01, 3.74, 44.09], [3.81, 1.34, 43.48], [2.21, 2.13, 42.47], [3.01, 3.74, 41.44], [3.81, 1.34, 40.93], [4.61, 2.94, 39.9], [3.01, 3.74, 38.87], [3.81, 1.34, 38.35], [2.21, 2.13, 37.32], [3.04, 3.72, 36.34], [3.81, 1.32, 35.69], [4.61, 2.97, 34.74], [2.99, 3.76, 33.85], [3.68, 1.11, 32.93], [2.03, 1.83, 32.01], [2.91, 3.6, 31.38], [2.19, 6.12, 48.65], [0.59, 6.92, 47.71], [1.39, 0.53, 46.79], [2.19, 6.13, 46.05], [3.0, 7.72, 45.08], [1.41, 0.54, 44.09], [2.21, 6.14, 43.48], [0.61, 6.94, 42.47], [1.41, 0.54, 41.44], [2.21, 6.14, 40.93], [3.01, 7.74, 39.9], [1.41, 0.54, 38.87], [2.21, 6.14, 38.35], [0.61, 6.94, 37.32], [1.42, 0.53, 36.32], [2.22, 6.13, 35.76], [2.99, 7.74, 34.72], [1.4, 0.52, 33.78], [2.09, 6.07, 33.13], [0.5, 6.62, 32.0], [0.83, 0.36, 31.23]], "largest_force_eV_per_A": 0.013}, "run_times": ["structure search with the learned potential PET-MAD and D3 (177 atoms): 427 s on 16 vCPUs (AMD EPYC).", "r²SCAN+rVV10 potentials and edges of a bulk crystal in our DFT code, 2 runs (2 to 6 atoms): 3 to 4 s each on 16 vCPUs (AMD EPYC).", "HSE06 band edges of a bulk crystal in our DFT code, 2 runs (2 to 6 atoms): 4 to 7 s each on 16 vCPUs (AMD EPYC).", "r²SCAN+rVV10 relaxation of a slab in our DFT code, 3 runs (72 to 177 atoms): 50 to 819 s each on 16 vCPUs (AMD EPYC).", "r²SCAN+rVV10 single point of a slab in our DFT code (177 atoms): 244 s on 60 vCPUs (AMD EPYC).", "r²SCAN+rVV10 single point of a slab in our DFT code, 2 runs (72 to 105 atoms): 63 to 169 s each on 16 vCPUs (AMD EPYC)."]}